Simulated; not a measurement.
{"subject": "Diffusion of Cl along the coincidence interface of Cu(111) with Al-terminated wurtzite AlN(0001)", "series": ["Solutes and the host's own atoms diffusing along the coincidence interface of Cu(111) with Al-terminated wurtzite AlN(0001), in which the moving element changes", "Diffusion of Cl along interfaces of Cu (fcc), in which the liner or cap changes"], "method": "Plane-wave PAW r²SCAN, at a cutoff of 510 eV, with no spin–orbit coupling, zero-point energy, tunnelling or entropy. The periodic cell has 163 sites and one defect, 9.1 Å from its images. Its size is fixed, as are the atoms at its second interface, 14.5 Å away through the Cu and 10.3 Å on the other side. The perfect crystal's cell has 108 sites, and meshes that are about as dense. A learned potential proposed the defect's forms and the hops between them, some of several atoms at once, from 4.5 Å into the Cu, where heights are negative, to 1.0 Å beyond the interface. The guest wasn't tried on the sites of the AlN or inside that, where it may lie lower. An optimiser of ours then relaxed on r²SCAN's forces the forms that might be lowest, and the forms and saddles of the lowest routes, aiming at 0.03 eV/Å, on 6 k-points and with a Gaussian smearing of 0.25 eV. Those runs had no spin. It passed by those of the host's hops that the potential, corrected by the case's DFT results, put about 0.3 eV or more under their route's top. Hops in which atoms pass from site to site in a ring round the cell were left out. Each relaxed hop was traced from end to end, in steps that move no atom by more than about 1 Å, so a short one may have no points but its ends and its top. No frequencies were calculated. Each energy is a single point on 34 k-points, with a search for lower electronic states, extrapolated from a smearing of 0.15 eV. There the program solves a few k-points and interpolates to the rest, and the search's trials take a coarser mesh. The other methods are such single points on r²SCAN's deciding structures, on 34 k-points, scaled to their own volume of Cu: PBEsol (480 eV, lengths × 0.9964) and RPBE (480 eV, lengths × 1.0269). Lengths, charges and moments are r²SCAN's. A route is a chain of hops that carries Cl on without end, at least partly along the named direction, and its migration barrier is its highest point over that defect's lowest form. A guest and its vacancy or extra atom travel together, within about half the cell's width, so routes on which they part are left out. Each activation energy counts from the lowest state in its own cell, so where the interface binds the mover it can have a higher one than the crystal and still carry more. An activation energy adds the cost of forming that defect from the lowest state of Cl in the same cell, with the host's atoms taken from or given to the perfect crystal.", "known_errors": "In random cases without a gap, a second search, twice as hard and on another potential, changed the easiest direction's value by 0.03 eV on average (2% of the mean value), and by over 0.1 eV in 4 of 32, and the other direction's by 0.02 eV on average (1% of the mean value), and by over 0.1 eV in 3 of 32. In tests, mostly of metals' grain boundaries, a new search in a cell of about twice the area changed the easiest direction's value by 0.15 eV on average (8% of the mean value), and by over 0.1 eV in 7 of 12, and the other direction's by 0.13 eV on average (6% of the mean value), and by over 0.1 eV in 3 of 11. One ordered boundary or interface at 0 K isn't a real one, which is more disordered and has many routes.", "lab_check": "This sort missed its lab check, of activation energies along wires' interfaces. Differences between liners or caps were off by 0.39 eV, or 128% of their measured size. Real liners and caps are often amorphous, and ours are crystals.", "clean_interface": {"method": "r²SCAN", "surface_cells_of_wire_and_partner": [13, 9], "angle_between_their_shortest_lattice_vectors_deg": 13.9, "wire_strain_percent": 0, "partner_principal_strains_percent": [-2.2, -2.2], "wire_thickness_A": 14.5, "partner_thickness_A": 10.4, "wire_atoms_in_a_full_layer": 13, "wire_atoms_added_at_the_interface": 0, "wires_outer_layers": [{"atoms": 13, "spacing_from_the_partners_first_layer_A": 2.35}], "pairs_across_the_interface": {"Cu-Al": {"shortest_A": 2.49, "within_3.04_A": {"pairs_per_nm2": 26.4, "mean_A": 2.69}}, "Cu-N": {"shortest_A": 2.97}}, "work_of_separation_J_m2": 3.15, "work_of_parting_one_layer_within_the_wire_J_m2": 2.78, "found_by": "learned potentials' searches over translations and the number of the wire's atoms, with the lowest forms relaxed in r²SCAN. The orientation and termination were chosen, and the interface was kept sharp."}, "doubts": ["Some of these results are doubtful; see the notes after them."], "in_the_perfect_crystal": [{"defect": "Cl on a site", "searched": {"PET-MAD": {"starts": 5, "forms": 1}, "r²SCAN": {"forms": 1}}, "forms": [{"form": "A", "Cl": {"neighbours_A": {"Cu": [2.6, 2.6, 2.61, 2.61, 2.61, 2.61, 2.61, 2.62, 2.62, 2.62, 2.62, 2.62]}, "next_atom_beyond_those_A": 3.58, "Voronoi_volume_A3": 12.6, "from_the_nearest_Cu_site_A": 0.01, "Bader_charge_e": -0.61}, "over_the_lowest_form_eV": {"r²SCAN": 0.0}}], "lowest_form_over_the_lowest_state_of_Cl_here_eV": {"r²SCAN": 0.0, "PBEsol": 0.0, "RPBE": 0.0}}, {"defect": "Cl in place of Cu, with one Cu vacancy", "searched": {"PET-MAD": {"starts": 20, "forms": 5, "paths": 17}, "r²SCAN": {"forms": 2, "paths": 1, "further_tops_looked_at": 3}}, "forms": [{"form": "A", "Cl": {"neighbours_A": {"Cu": [2.33, 2.33, 2.33, 2.33]}, "next_atom_beyond_those_A": 2.82, "Voronoi_volume_A3": 15.1, "from_the_nearest_Cu_site_A": 1.17, "Bader_charge_e": -0.59}, "emptiest_Cu_site_before_it_was_emptied": {"neighbours_A": {"Cu": [2.53, 2.53, 2.53, 2.53, 2.53, 2.53, 2.53, 2.53, 2.53, 2.53, 2.53, 2.53]}, "next_atom_beyond_those_A": 3.58, "Voronoi_volume_A3": 11.4}, "nearest_atom_to_that_site_now_A": 1.36, "Cl_to_that_A": 1.36, "over_the_lowest_form_eV": {"r²SCAN": 0.0}}, {"form": "B", "Cl": {"neighbours_A": {"Cu": [2.58, 2.58, 2.59, 2.59, 2.6, 2.6, 2.61, 2.62, 2.63, 2.63, 2.67, 2.68]}, "next_atom_beyond_those_A": 3.56, "Voronoi_volume_A3": 12.6, "from_the_nearest_Cu_site_A": 0.04, "Bader_charge_e": -0.61}, "emptiest_Cu_site_before_it_was_emptied": {"neighbours_A": {"Cu": [2.53, 2.53, 2.53, 2.53, 2.53, 2.53, 2.53, 2.53, 2.53, 2.53, 2.53, 2.53]}, "next_atom_beyond_those_A": 3.58, "Voronoi_volume_A3": 11.4}, "nearest_atom_to_that_site_now_A": 2.43, "Cl_to_that_A": 4.42, "over_the_lowest_form_eV": {"r²SCAN": 0.86}}], "lowest_form_over_the_lowest_state_of_Cl_here_eV": {"r²SCAN": 0.28, "PBEsol": 0.48, "RPBE": 0.24}, "main_hops": [{"hop": 1, "between_forms": ["A", "B"], "atoms_that_move_A": [["Cu", 2.44], ["Cl", 1.21]], "Cl_at_the_top": {"neighbours_A": {"Cu": [2.37, 2.4, 2.42, 2.52, 2.59, 2.71, 2.75, 2.82, 2.86, 2.86, 2.94]}, "next_atom_beyond_those_A": 3.04, "Voronoi_volume_A3": 13.3, "Bader_charge_e": -0.6}, "top_over_its_two_ends_eV": {"r²SCAN": [1.16, 0.3]}, "top_over_the_lowest_form_eV": {"r²SCAN": 1.16}}], "lowest_route_in_any_direction": {"hops_in_a_repeat": 7, "repeat_A": 2.53, "highest_hop": 1, "migration_barrier_eV": {"r²SCAN": 1.16, "PBEsol": 1.12, "RPBE": 1.01}}}, {"defect": "Cl as an interstitial, or on a site beside an interstitial Cu atom", "not_calculated": "The learned potential put this defect's forms, and any routes that it found, over 1 eV above another's."}], "at_the_interface": [{"defect": "Cl on a site", "searched": {"PET-MAD": {"starts": 26, "forms": 10}, "r²SCAN": {"forms": 1}}, "forms": [{"form": "A", "Cl": {"height_A": -0.74, "neighbours_A": {"Al": [2.24], "Cu": [2.63, 2.65, 2.66, 2.66, 2.67, 2.69, 2.99, 3.0, 3.01], "N": [3.15, 3.15, 3.16]}, "next_atom_beyond_those_A": 3.6, "Voronoi_volume_A3": 15.0, "from_the_nearest_Cu_site_A": 0.55}, "over_the_lowest_form_eV": {"r²SCAN": 0.0}}], "lowest_form_over_the_lowest_state_of_Cl_here_eV": {"r²SCAN": 0.0, "PBEsol": 0.0, "RPBE": 0.0}}, {"defect": "Cl in place of Cu, with one Cu vacancy", "searched": {"PET-MAD": {"starts": 240, "forms": 185, "paths": 151}, "r²SCAN": {"forms": 12, "paths": 8, "further_tops_looked_at": 4}}, "forms": [{"form": "A", "Cl": {"height_A": -0.79, "neighbours_A": {"Al": [2.23], "Cu": [2.35, 2.41, 2.66]}, "next_atom_beyond_those_A": 3.1, "Voronoi_volume_A3": 17.6, "from_the_nearest_Cu_site_A": 1.15, "Bader_charge_e": -0.79}, "emptiest_Cu_site_before_it_was_emptied": {"height_A": -1.14, "neighbours_A": {"Cu": [2.51, 2.52, 2.54, 2.54, 2.54, 2.55, 2.56, 2.58, 2.58], "Al": [2.72, 2.85]}, "next_atom_beyond_those_A": 3.21, "Voronoi_volume_A3": 12.8}, "nearest_atom_to_that_site_now_A": 1.52, "Cl_to_that_A": 1.52, "over_the_lowest_form_eV": {"r²SCAN": 0.0}}, {"form": "B", "Cl": {"height_A": -0.8, "neighbours_A": {"Al": [2.22], "Cu": [2.35, 2.4, 2.68]}, "next_atom_beyond_those_A": 3.06, "Voronoi_volume_A3": 17.5, "from_the_nearest_Cu_site_A": 1.05, "Bader_charge_e": -0.79}, "emptiest_Cu_site_before_it_was_emptied": {"height_A": -1.1, "neighbours_A": {"Cu": [2.51, 2.52, 2.54, 2.55, 2.55, 2.55, 2.57, 2.59, 2.6], "Al": [2.71, 2.82, 3.17], "N": [2.97]}, "next_atom_beyond_those_A": 3.63, "Voronoi_volume_A3": 12.8}, "nearest_atom_to_that_site_now_A": 1.61, "Cl_to_that_A": 1.61, "over_the_lowest_form_eV": {"r²SCAN": 0.05}}, {"form": "C", "Cl": {"height_A": -0.78, "neighbours_A": {"Al": [2.24], "Cu": [2.31, 2.48]}, "next_atom_beyond_those_A": 2.79, "Voronoi_volume_A3": 17.2, "from_the_nearest_Cu_site_A": 0.97, "Bader_charge_e": -0.79}, "emptiest_Cu_site_before_it_was_emptied": {"height_A": -1.22, "neighbours_A": {"Cu": [2.52, 2.52, 2.52, 2.52, 2.52, 2.52, 2.53, 2.54, 2.55], "Al": [2.55]}, "next_atom_beyond_those_A": 3.25, "Voronoi_volume_A3": 12.7}, "nearest_atom_to_that_site_now_A": 1.81, "Cl_to_that_A": 1.81, "over_the_lowest_form_eV": {"r²SCAN": 0.14}}, {"form": "D", "Cl": {"height_A": -0.79, "neighbours_A": {"Al": [2.24], "Cu": [2.38, 2.57, 2.79, 2.81, 2.82]}, "next_atom_beyond_those_A": 2.95, "Voronoi_volume_A3": 16.3, "from_the_nearest_Cu_site_A": 0.69, "Bader_charge_e": -0.78}, "emptiest_Cu_site_before_it_was_emptied": {"height_A": -1.14, "neighbours_A": {"Cu": [2.51, 2.52, 2.54, 2.54, 2.54, 2.55, 2.56, 2.58, 2.58], "Al": [2.72, 2.85]}, "next_atom_beyond_those_A": 3.21, "Voronoi_volume_A3": 12.8}, "nearest_atom_to_that_site_now_A": 2.08, "Cl_to_that_A": 2.69, "over_the_lowest_form_eV": {"r²SCAN": 0.57}}, {"form": "E", "Cl": {"height_A": -0.77, "neighbours_A": {"Al": [2.25], "Cu": [2.3, 2.47]}, "next_atom_beyond_those_A": 2.73, "Voronoi_volume_A3": 16.5, "from_the_nearest_Cu_site_A": 1.11, "Bader_charge_e": -0.78}, "emptiest_Cu_site_before_it_was_emptied": {"height_A": -1.22, "neighbours_A": {"Cu": [2.52, 2.52, 2.52, 2.52, 2.52, 2.52, 2.53, 2.54, 2.55], "Al": [2.55]}, "next_atom_beyond_those_A": 3.25, "Voronoi_volume_A3": 12.7}, "nearest_atom_to_that_site_now_A": 1.88, "Cl_to_that_A": 2.57, "host_atoms_well_off_their_sites": 1, "over_the_lowest_form_eV": {"r²SCAN": 0.73}}, {"form": "F", "Cl": {"height_A": -0.8, "neighbours_A": {"Al": [2.24], "Cu": [2.35, 2.38]}, "next_atom_beyond_those_A": 2.76, "Voronoi_volume_A3": 16.3, "from_the_nearest_Cu_site_A": 1.38, "Bader_charge_e": -0.79}, "emptiest_Cu_site_before_it_was_emptied": {"height_A": -1.14, "neighbours_A": {"Cu": [2.51, 2.52, 2.54, 2.54, 2.54, 2.55, 2.56, 2.58, 2.58], "Al": [2.72, 2.85]}, "next_atom_beyond_those_A": 3.21, "Voronoi_volume_A3": 12.8}, "nearest_atom_to_that_site_now_A": 1.45, "Cl_to_that_A": 1.45, "host_atoms_well_off_their_sites": 8, "over_the_lowest_form_eV": {"r²SCAN": 1.22}}], "lowest_form_over_the_lowest_state_of_Cl_here_eV": {"r²SCAN": 0.48, "PBEsol": 0.61, "RPBE": 0.45}, "main_hops": [{"hop": 1, "between_forms": ["one that isn't listed", "one that isn't listed"], "atoms_that_move_A": [["Cu", 2.24], ["Cl", 2.23]], "Cl_at_the_top": {"height_A": -0.73, "neighbours_A": {"Cu": [2.23, 2.33], "Al": [2.23]}, "next_atom_beyond_those_A": 2.65, "Voronoi_volume_A3": 15.7}, "top_over_the_lowest_form_eV": {"r²SCAN": 1.3}}, {"hop": 2, "between_forms": ["D", "C"], "atoms_that_move_A": [["Cu", 2.86], ["Cl", 2.24]], "Cl_at_the_top": {"height_A": -0.72, "neighbours_A": {"Al": [2.24], "Cu": [2.31, 2.52, 2.54, 2.67, 2.7]}, "next_atom_beyond_those_A": 2.88, "Voronoi_volume_A3": 14.4, "Bader_charge_e": -0.79}, "top_over_its_two_ends_eV": {"r²SCAN": [0.74, 1.17]}, "top_over_the_lowest_form_eV": {"r²SCAN": 1.31}}, {"hop": 3, "between_forms": ["F", "E"], "atoms_that_move_A": [["Cu", 1.68], ["Cu", 1.28], ["Cu", 1.08], ["Cu", 1.02], ["Cu", 0.93], ["Cu", 0.89], ["Cu", 0.88]], "Cu_at_the_top": {"height_A": -1.29, "neighbours_A": {"Cl": [2.25], "Cu": [2.36, 2.38, 2.44, 2.56, 2.69, 2.74], "Al": [2.74]}, "next_atom_beyond_those_A": 3.24, "Voronoi_volume_A3": 13.9, "Bader_charge_e": -0.06}, "top_over_its_two_ends_eV": {"r²SCAN": [0.16, 0.64]}, "top_over_the_lowest_form_eV": {"r²SCAN": 1.37}}], "lowest_route_along_[-101]": {"highest_hop": 3, "migration_barrier_eV": {"r²SCAN": 1.37, "PBEsol": 1.34, "RPBE": 1.17}}, "lowest_route_along_[1-21]": {"highest_hop": 3, "migration_barrier_eV": {"r²SCAN": 1.37, "PBEsol": 1.34, "RPBE": 1.17}}}, {"defect": "Cl as an interstitial, or on a site beside an interstitial Cu atom", "searched": {"PET-MAD": {"starts": 182, "forms": 39, "paths": 75}, "r²SCAN": {"forms": 6, "paths": 4, "further_tops_looked_at": 9}}, "forms": [{"form": "A", "Cl": {"height_A": -0.33, "neighbours_A": {"Cu": [2.13, 2.14, 2.14], "Al": [2.18]}, "next_atom_beyond_those_A": 2.9, "Voronoi_volume_A3": 13.1, "from_the_nearest_Cu_site_A": 1.67}, "over_the_lowest_form_eV": {"r²SCAN": 0.0}}, {"form": "B", "Cl": {"height_A": -0.39, "neighbours_A": {"Cu": [2.11, 2.16, 2.33, 2.55], "Al": [2.2]}, "next_atom_beyond_those_A": 2.84, "Voronoi_volume_A3": 13.2, "from_the_nearest_Cu_site_A": 1.36, "Bader_charge_e": -0.78}, "over_the_lowest_form_eV": {"r²SCAN": 0.16}}, {"form": "C", "Cl": {"height_A": -0.42, "neighbours_A": {"Cu": [2.15, 2.16, 2.16], "Al": [2.2]}, "next_atom_beyond_those_A": 2.93, "Voronoi_volume_A3": 13.2, "from_the_nearest_Cu_site_A": 1.62, "Bader_charge_e": -0.78}, "over_the_lowest_form_eV": {"r²SCAN": 0.25}}], "lowest_form_over_the_lowest_state_of_Cl_here_eV": {"r²SCAN": 1.68, "PBEsol": 1.66, "RPBE": 1.47}, "main_hops": [{"hop": 1, "between_forms": ["one that isn't listed", "B"], "atoms_that_move_A": [["Cl", 2.43], ["Cu", 1.04]], "Cl_at_the_top": {"height_A": -0.33, "neighbours_A": {"Cu": [2.06, 2.2, 2.33], "Al": [2.21]}, "next_atom_beyond_those_A": 2.67, "Voronoi_volume_A3": 13.3, "Bader_charge_e": -0.78}, "top_over_the_lowest_form_eV": {"r²SCAN": 0.65}}, {"hop": 2, "between_forms": ["B", "C"], "atoms_that_move_A": [["Cl", 2.85], ["Cu", 0.91]], "Cl_at_the_top": {"height_A": -0.34, "neighbours_A": {"Cu": [2.15, 2.15, 2.39, 2.61], "Al": [2.35, 2.51, 2.67]}, "next_atom_beyond_those_A": 2.75, "Voronoi_volume_A3": 12.3, "Bader_charge_e": -0.9}, "top_over_its_two_ends_eV": {"r²SCAN": [0.55, 0.46]}, "top_over_the_lowest_form_eV": {"r²SCAN": 0.71}}], "lowest_route_along_[-101]": {"hops_in_a_repeat": 7, "repeat_A": {"[-101]": 6.32, "[1-21]": 6.57}, "highest_hop": 2, "migration_barrier_eV": {"r²SCAN": 0.71, "PBEsol": 0.64, "RPBE": 0.61}}, "lowest_route_along_[1-21]": {"hops_in_a_repeat": 7, "repeat_A": {"[-101]": 6.32, "[1-21]": 6.57}, "highest_hop": 2, "migration_barrier_eV": {"r²SCAN": 0.71, "PBEsol": 0.64, "RPBE": 0.61}}}], "result": {"in the perfect crystal": {"carried_in_r²SCAN_by": "Cl in place of Cu, with one Cu vacancy", "activation_energy_eV": {"r²SCAN": 1.44, "PBEsol": 1.6, "RPBE": 1.25}}, "along [-101]": {"carried_in_r²SCAN_by": "Cl in place of Cu, with one Cu vacancy", "activation_energy_eV": {"r²SCAN": 1.86, "PBEsol": 1.95, "RPBE": 1.62}}, "along [1-21]": {"carried_in_r²SCAN_by": "Cl in place of Cu, with one Cu vacancy", "activation_energy_eV": {"r²SCAN": 1.86, "PBEsol": 1.95, "RPBE": 1.62}}, "segregation_energy_eV_negative_if_bound": {"r²SCAN": -1.87, "PBEsol": -1.59, "RPBE": -1.75}, "easiest_top_over_the_lowest_state_in_the_perfect_crystal_eV": {"r²SCAN": -0.02, "PBEsol": 0.36, "RPBE": -0.13}, "easiest_direction_less_the_perfect_crystal_eV": {"r²SCAN": 0.41, "PBEsol": 0.35, "RPBE": 0.38}, "agreement": "The methods agree on the sign. In r²SCAN, PBEsol and RPBE the activation energy is higher along the interface. They span 0.06 eV, or 15% of the largest.", "with_the_segregation_energy_counted": {"about": "That difference plus the segregation energy is the change in the activation energy of the flux of Cl, while it's dilute and in equilibrium with the perfect crystal. A strongly bound one soon fills its sites, and then gains less.", "easiest_direction_less_the_perfect_crystal_eV": {"r²SCAN": -1.46, "PBEsol": -1.23, "RPBE": -1.37}, "agreement": "The methods agree on the sign. In r²SCAN, PBEsol and RPBE that flux has a lower activation energy along the interface. They span 0.23 eV, or 16% of the largest."}, "log10_rates": {"about": "The common logarithm of (kT/h) exp(−E/kT), per second, with that activation energy as E. The prefactor is assumed, and entropies and correlation are left out, so it may be off by a few powers of ten.", "at_100_C": {"easiest direction": {"r²SCAN": -12.2, "PBEsol": -13.4, "RPBE": -9.0, "spread": 4.4}, "perfect crystal": {"r²SCAN": -6.6, "PBEsol": -8.7, "RPBE": -4.0, "spread": 4.7}}, "at_400_C": {"easiest direction": {"r²SCAN": -0.8, "PBEsol": -1.5, "RPBE": 1.0, "spread": 2.5}, "perfect crystal": {"r²SCAN": 2.4, "PBEsol": 1.2, "RPBE": 3.8, "spread": 2.6}}}}, "structures": {"of": "Cl in place of Cu, with one Cu vacancy, at the interface, relaxed in r²SCAN", "cell_A": [[8.849, 2.1896, 0.0], [-6.3207, 6.5687, 0.0], [0.0, 0.0, 24.834]], "interface_at_z_A": 12.42, "symbols": "Al Al Al Al Al Al Al Al Al N N N N N N N N N Cu Cu Cu Cu Cu Cu Cu Cu Cu Cu Cu Cu Cu Al Al Al Al Al Al Al Al Al N N N N N N N N N Al Al Al Al Al Al Al Al Al N N N N N N N N N Al Al Al Al Al Al Al Al Al N N N N N N N N N Cu Cu Cu Cu Cu Cu Cu Cu Cu Cu Cu Cu Cu Cu Cu Cu Cu Cu Cu Cu Cu Cu Cu Cu Cu Cu Cu Cu Cu Cu Cu Cu Cu Cu Cu Cu Cu Cu Cu Cu Cu Cu Cu Cu Cu Cu Cu Cu Cu Cu Cu Cu Cu Cu Cu Cu Cu Cu Cu Cu Cu Cu Cu Cu Cu Cu Cu Cu Cu Cu Cu Cu Cu Cu Cu Cu Cl", "lowest_form_A": [[5.48, 3.16, 21.19], [3.37, 5.35, 21.19], [2.53, 2.42, 21.19], [1.27, 7.54, 21.16], [0.42, 4.62, 21.19], [-0.42, 1.7, 21.16], [-1.68, 6.8, 21.19], [-2.52, 3.89, 21.19], [-4.64, 6.07, 21.16], [-0.42, 8.02, 21.77], [3.8, 3.64, 21.85], [-3.37, 7.29, 21.77], [1.68, 5.84, 21.77], [0.85, 2.91, 21.77], [2.53, 8.75, 21.7], [-1.26, 5.1, 21.88], [-2.1, 2.18, 21.77], [4.64, 6.56, 21.77], [5.02, 4.36, 23.67], [3.93, 6.62, 23.66], [2.53, 8.75, 23.65], [-1.42, 2.16, 23.68], [-2.51, 4.45, 23.75], [-3.72, 6.71, 23.68], [1.15, 2.27, 23.66], [-0.07, 4.35, 23.75], [-1.2, 6.51, 23.75], [3.81, 2.22, 23.67], [2.56, 4.34, 23.67], [1.36, 6.43, 23.68], [6.31, 2.04, 23.66], [-0.39, 7.98, 13.59], [3.78, 3.68, 13.57], [2.95, 0.73, 13.84], [1.7, 5.8, 13.6], [0.81, 2.92, 13.58], [2.51, 8.72, 13.6], [-1.26, 5.08, 13.58], [6.71, 4.35, 13.57], [-4.22, 4.34, 13.59], [5.45, 3.12, 14.22], [3.37, 5.35, 14.29], [2.51, 2.46, 14.25], [1.27, 7.5, 14.27], [0.41, 4.61, 14.26], [-0.44, 1.68, 14.23], [-1.67, 6.78, 14.26], [-2.53, 3.87, 14.24], [-4.65, 6.06, 14.25], [5.47, 3.14, 16.14], [3.37, 5.34, 16.17], [2.52, 2.45, 16.16], [1.26, 7.52, 16.16], [0.42, 4.61, 16.16], [-0.43, 1.69, 16.14], [-1.67, 6.79, 16.17], [-2.53, 3.88, 16.15], [-4.65, 6.05, 16.17], [-0.42, 8.02, 16.77], [3.79, 3.64, 16.77], [-3.37, 7.29, 16.73], [1.68, 5.82, 16.78], [0.83, 2.9, 16.77], [2.52, 8.75, 16.76], [-1.27, 5.09, 16.77], [6.73, 4.36, 16.76], [4.64, 6.55, 16.78], [-0.42, 8.02, 18.67], [3.79, 3.64, 18.67], [-3.37, 7.29, 18.66], [1.68, 5.82, 18.68], [0.84, 2.91, 18.67], [2.53, 8.75, 18.67], [-1.27, 5.1, 18.67], [6.74, 4.37, 18.66], [4.64, 6.56, 18.68], [5.47, 3.16, 19.29], [3.37, 5.34, 19.29], [2.53, 2.42, 19.28], [1.26, 7.53, 19.26], [0.41, 4.61, 19.29], [-0.43, 1.7, 19.26], [-1.69, 6.8, 19.28], [-2.52, 3.88, 19.29], [-4.63, 6.07, 19.26], [6.32, 3.61, 0.88], [5.08, 5.83, 0.9], [-5.04, 5.86, 0.85], [-0.01, 1.46, 0.85], [-1.27, 3.63, 0.94], [-2.53, 5.86, 0.93], [2.51, 1.5, 0.88], [1.28, 3.67, 0.9], [0.04, 5.84, 0.94], [5.05, 1.45, 0.9], [3.8, 3.65, 0.9], [2.59, 5.85, 0.88], [1.29, 8.01, 0.85], [7.6, 2.92, 2.94], [-2.52, 2.92, 2.97], [-3.78, 5.11, 2.96], [1.28, 0.74, 2.94], [0.02, 2.92, 2.96], [-1.25, 5.12, 2.98], [-2.52, 7.31, 2.97], [2.54, 2.93, 2.96], [1.29, 5.12, 2.97], [0.02, 7.31, 2.96], [5.07, 2.92, 2.96], [3.81, 5.11, 2.96], [2.54, 7.3, 2.94], [-2.52, 4.39, 5.03], [-3.77, 6.58, 5.02], [1.29, 2.2, 5.01], [0.02, 4.39, 5.03], [-1.25, 6.58, 5.04], [3.82, 2.2, 5.03], [2.55, 4.38, 5.03], [1.28, 6.58, 5.02], [6.34, 2.2, 5.02], [5.07, 4.39, 5.02], [3.8, 6.58, 5.02], [2.55, 8.77, 5.0], [-1.25, 2.2, 5.01], [-1.25, 3.67, 7.09], [-2.5, 5.85, 7.1], [2.56, 1.49, 7.07], [1.28, 3.67, 7.08], [0.02, 5.85, 7.11], [5.09, 1.49, 7.09], [3.83, 3.67, 7.09], [2.55, 5.84, 7.08], [1.29, 8.04, 7.07], [6.34, 3.67, 7.08], [5.07, 5.85, 7.09], [-5.03, 5.85, 7.06], [0.01, 1.48, 7.04], [0.02, 2.95, 9.11], [-1.24, 5.12, 9.19], [-2.49, 7.32, 9.09], [2.57, 2.96, 9.12], [1.29, 5.13, 9.18], [0.03, 7.34, 9.15], [5.07, 2.94, 9.19], [3.82, 5.11, 9.16], [2.57, 7.31, 9.11], [7.61, 2.95, 9.1], [-2.51, 2.94, 9.15], [-3.76, 5.12, 9.16], [1.28, 0.76, 9.06], [1.23, 2.28, 11.12], [0.06, 4.4, 11.34], [-1.06, 6.56, 11.26], [2.57, 4.41, 11.28], [1.34, 6.65, 11.24], [6.39, 2.26, 11.21], [5.08, 4.42, 11.29], [3.82, 6.58, 11.2], [2.58, 8.77, 11.1], [-1.21, 2.19, 11.21], [-2.48, 4.36, 11.27], [3.06, 0.9, 11.62]], "top_of_the_easiest_route_A": [[5.48, 3.16, 21.19], [3.37, 5.35, 21.19], [2.53, 2.42, 21.19], [1.27, 7.54, 21.16], [0.42, 4.62, 21.19], [-0.42, 1.7, 21.16], [-1.68, 6.8, 21.19], [-2.52, 3.89, 21.19], [-4.64, 6.07, 21.16], [-0.42, 8.02, 21.77], [3.8, 3.64, 21.85], [-3.37, 7.29, 21.77], [1.68, 5.84, 21.77], [0.85, 2.91, 21.77], [2.53, 8.75, 21.7], [-1.26, 5.1, 21.88], [-2.1, 2.18, 21.77], [4.64, 6.56, 21.77], [5.02, 4.36, 23.67], [3.93, 6.62, 23.66], [2.53, 8.75, 23.65], [-1.42, 2.16, 23.68], [-2.51, 4.45, 23.75], [-3.72, 6.71, 23.68], [1.15, 2.27, 23.66], [-0.07, 4.35, 23.75], [-1.2, 6.51, 23.75], [3.81, 2.22, 23.67], [2.56, 4.34, 23.67], [1.36, 6.43, 23.68], [6.31, 2.04, 23.66], [-0.33, 7.97, 13.6], [3.86, 3.6, 13.89], [3.0, 0.65, 13.58], [1.71, 5.77, 13.57], [0.87, 2.84, 13.59], [2.57, 8.7, 13.6], [-1.25, 5.05, 13.58], [6.83, 4.3, 13.61], [-4.16, 4.36, 13.58], [5.56, 3.1, 14.29], [3.41, 5.33, 14.24], [2.56, 2.37, 14.25], [1.33, 7.47, 14.27], [0.46, 4.55, 14.23], [-0.36, 1.63, 14.3], [-1.63, 6.77, 14.25], [-2.49, 3.82, 14.26], [-4.59, 6.03, 14.27], [5.54, 3.11, 16.19], [3.4, 5.34, 16.16], [2.54, 2.38, 16.17], [1.3, 7.5, 16.16], [0.45, 4.58, 16.14], [-0.38, 1.66, 16.18], [-1.65, 6.77, 16.15], [-2.5, 3.85, 16.15], [-4.6, 6.04, 16.16], [-0.39, 7.98, 16.78], [3.83, 3.61, 16.73], [-3.33, 7.26, 16.77], [1.71, 5.79, 16.77], [0.88, 2.88, 16.78], [2.56, 8.71, 16.78], [-1.23, 5.07, 16.76], [6.78, 4.35, 16.79], [4.67, 6.53, 16.78], [-0.4, 8.0, 18.68], [3.81, 3.63, 18.65], [-3.35, 7.27, 18.67], [1.7, 5.81, 18.67], [0.86, 2.9, 18.68], [2.55, 8.73, 18.68], [-1.25, 5.08, 18.66], [6.76, 4.36, 18.68], [4.66, 6.54, 18.68], [5.49, 3.14, 19.28], [3.39, 5.32, 19.28], [2.56, 2.41, 19.28], [1.28, 7.51, 19.27], [0.43, 4.6, 19.29], [-0.4, 1.68, 19.26], [-1.66, 6.78, 19.29], [-2.51, 3.88, 19.29], [-4.61, 6.06, 19.26], [6.28, 3.63, 0.88], [5.05, 5.85, 0.89], [-5.07, 5.89, 0.85], [-0.05, 1.49, 0.85], [-1.3, 3.66, 0.94], [-2.56, 5.89, 0.93], [2.47, 1.53, 0.87], [1.24, 3.7, 0.9], [0.0, 5.87, 0.93], [5.01, 1.48, 0.89], [3.77, 3.68, 0.9], [2.55, 5.88, 0.88], [1.25, 8.04, 0.85], [7.53, 2.98, 2.94], [-2.58, 2.96, 2.96], [-3.84, 5.16, 2.95], [1.21, 0.79, 2.94], [-0.05, 2.97, 2.97], [-1.31, 5.16, 2.97], [-2.59, 7.36, 2.95], [2.47, 2.98, 2.96], [1.23, 5.17, 2.96], [-0.06, 7.36, 2.95], [5.0, 2.97, 2.96], [3.74, 5.16, 2.95], [2.48, 7.36, 2.94], [-2.6, 4.46, 5.01], [-3.88, 6.65, 5.0], [1.19, 2.28, 5.03], [-0.08, 4.47, 5.03], [-1.35, 6.66, 5.01], [3.71, 2.27, 5.01], [2.45, 4.47, 5.02], [1.17, 6.67, 4.99], [6.24, 2.28, 5.01], [4.97, 4.46, 5.01], [3.71, 6.66, 4.99], [2.45, 8.86, 5.0], [-1.34, 2.28, 5.03], [-1.36, 3.77, 7.1], [-2.64, 5.94, 7.06], [2.43, 1.56, 7.08], [1.15, 3.78, 7.09], [-0.13, 5.98, 7.07], [4.95, 1.57, 7.07], [3.68, 3.74, 7.06], [2.39, 5.98, 7.02], [1.16, 8.17, 7.07], [6.22, 3.76, 7.07], [4.93, 5.96, 7.02], [-5.17, 5.96, 7.06], [-0.09, 1.6, 7.09], [-0.13, 3.13, 9.26], [-1.43, 5.26, 9.15], [-2.62, 7.4, 9.11], [2.36, 3.01, 9.13], [1.09, 5.31, 9.09], [-0.07, 7.52, 9.14], [4.96, 3.04, 9.12], [3.58, 5.22, 8.99], [2.41, 7.46, 9.12], [7.5, 3.16, 9.13], [-2.75, 3.07, 9.07], [-3.96, 5.23, 9.12], [1.14, 0.87, 9.15], [0.13, 1.74, 11.33], [-0.25, 4.92, 11.26], [-1.2, 7.29, 11.25], [2.09, 4.58, 11.13], [1.29, 6.88, 11.28], [6.87, 2.61, 11.37], [4.47, 5.92, 11.1], [3.51, 8.15, 11.26], [-1.86, 3.11, 11.28], [-2.78, 5.5, 11.34], [-3.78, 7.85, 11.18], [4.02, 3.56, 11.65]]}, "notes_on_the_results": {"doubts": ["For Cl in place of Cu, with one Cu vacancy, at the interface: its highest hop along [-101] moves 7 atoms at once, by 7.8 Å in all, in a cell only 9.1 Å wide, so its barrier may depend on that width.", "For Cl in place of Cu, with one Cu vacancy, at the interface: its highest hop along [1-21] moves 7 atoms at once, by 7.8 Å in all, in a cell only 9.1 Å wide, so its barrier may depend on that width.", "For Cl as an interstitial, or on a site beside an interstitial Cu atom, at the interface: at its highest point in either direction the two sides have sheared by 0.4 Å, which one defect couldn't do to a wide interface, so that barrier may depend on the cell's width."]}, "run_times": ["search for forms and paths on the learned potential PET-MAD, 20 runs (107 to 164 atoms): 2 to 2,142 s each on 8 vCPUs (AMD EPYC, Intel Xeon).", "search for forms and paths on the learned potential PET-MAD, 2 runs (162 to 164 atoms): 2,256 to 2,554 s each on 16 vCPUs (AMD EPYC).", "force constants on the learned potential PET-MAD, from which DFT's optimiser starts, 12 runs (162 to 164 atoms): 45 to 238 s each on 8 vCPUs (AMD EPYC, Intel Xeon).", "r²SCAN relaxations of forms, paths and saddles in the DFT code, 18 runs (162 to 164 atoms): 10 to 150 s each on one H100.", "r²SCAN single point, with a search for lower electronic states, in the DFT code, 20 runs (107 to 164 atoms): 36 to 55 s each on one H100.", "PBEsol stresses of the perfect crystal, for its lattice, in the DFT code (1 atoms): 4 s on 16 vCPUs (AMD EPYC).", "PBEsol single point, with a search for lower electronic states, in the DFT code, 10 runs (107 to 164 atoms): 25 to 38 s each on one H100.", "RPBE stresses of the perfect crystal, for its lattice, in the DFT code (1 atoms): 5 s on 16 vCPUs (AMD EPYC).", "RPBE single point, with a search for lower electronic states, in the DFT code, 10 runs (107 to 164 atoms): 23 to 42 s each on one H100.", "r²SCAN single point, with a search for lower electronic states, in the DFT code (163 atoms): 42 s on one H200.", "PBEsol single point, with a search for lower electronic states, in the DFT code (163 atoms): 27 s on one H200.", "RPBE single point, with a search for lower electronic states, in the DFT code (163 atoms): 27 s on one H200.", "r²SCAN relaxations of forms, paths and saddles in the DFT code, 5 runs (107 to 108 atoms): 175 to 433 s each on 8 vCPUs (AMD EPYC, Intel Xeon)."]}